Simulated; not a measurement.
{"title": "Cl dissolved in HfN, between its sites and at its vacancies", "series": ["Cl in conducting nitrides, at vacancies", "Cl in conducting nitrides, between the sites", "Light impurities in HfN, at Hf vacancies", "Light impurities in HfN, at N vacancies", "Light impurities in HfN, between the sites"], "method": "Plane-wave PAW DFT in VASP 6.6.1, in a neutral periodic cell of the ideal crystal, of fixed size, with no spin–orbit coupling. The supercells have no spin, though PBEsol tested the guest's main structures for a moment. The learned potentials PET-OMat-S 1.0 and PET-MAD-S 1.6 proposed structures and shaped the optimiser's steps, and give none of the values. r²SCAN relaxed them with quicker settings: a coarse 2×2×2 k-mesh, a smearing of 0.2 eV, a cutoff of 400 eV, and softer PAW datasets, some with fewer semicore shells. Those also gave the guest's force constants, by central differences with the host held still. Its final energies are single points at 500 eV, with the recommended or harder datasets, on a 6×6×6 mesh in the coarse mesh's density (Harris's energy), extrapolated from a smearing of 0.1 eV to none. For those each structure was given any symmetry that it had within 0.1 Å, and stretched to those datasets' lattice, which was relaxed at 800 eV. r²SCAN+rVV10, PBEsol and RPBE gave single points at those structures on the coarse mesh, stretched to each one's own lattice (for r²SCAN+rVV10 only to first order, by the pressure), and take r²SCAN's correction for the mesh and its force constants. Each relaxed its own gases and elements.", "search": "Each potential relaxed the guest from starts all over the crystal and within 2.8 Å of each vacancy, and shook the lowest forms. Forms with a neighbour of another element in the vacancy, and the guest at that neighbour's site, were also sought. r²SCAN screened the unlike low ones by single points, and relaxed the likeliest. A lower form can be missed, and the guest meets no other defect or guest. Twenty random cases were searched again, harder and from another seed but with the same potentials. They gave no lower interstitial, and one trap that was 0.04 eV lower. ", "definitions": "A solution energy is that of putting one guest atom in the crystal, in the lowest form found, and is positive where that costs energy. It's static unless it has the zero-point energies, of the guest and the gas alone. At a vacancy the guest may take the empty site or lie beside it, and the removed atom joins its own pure element (hexagonal close-packed Hf; N₂ gas), so those energies are lower in a crystal that is poor in that element, and the sites are not for one equilibrium. A binding energy is that gained when an interstitial guest meets a vacancy that is already there. A solubility is the guests per host atom in equilibrium with 1 bar of each named gas, for an ideal gas and guests that don't meet. Above about −2 it only says how far the guest's activity must fall for the solution to be dilute, and any compound that the guest forms with the host would cap it. Values at a temperature count the guest's own harmonic vibrations and its equivalent places, but not the host's vibrations, expansion, melting or changes of phase, which can be worth a decade or two. A relaxation volume is the defect's swelling of the crystal at a fixed shape: the rise in the cell's pressure times its volume, over the bulk modulus for an even scaling of the perfect crystal. A free crystal's can differ much where the crystal is anisotropic or its atoms shift under pressure, and a small one even in sign. The strain energy is roughly what the even swelling would release, and hasn't been taken off.", "known_errors": "We found no sound measurement for this sort of guest and host, so these values are unchecked. In tests, a still finer mesh moved solution and binding energies by up to 0.07 eV (6%) in eight cases, harder datasets at 600 eV by up to 0.04 eV (1%) in six, and a self-consistent density moved five solution energies by up to 0.03 eV (1%). Seventeen metals' vacancies were within 3% of a second program's. The fine mesh's own correction can be 0.6 eV (20 to 60%), so the other methods, which borrow it, aren't wholly independent. The cell's size wasn't tested. Relaxation volumes come from the coarse mesh, and were up to 12% off for five interstitials, and probably about 20% for copper's vacancy, though one doubtful test gave 50%.", "doubts": ["Some of these results are doubtful; see the notes after them."], "host": {"name": "HfN", "structure": "rock salt", "space_group": "Fm-3m (225)", "r²SCAN lattice constants, Å": [4.522, 4.522, 4.522], "r²SCAN bulk modulus, under a uniform stretch with no relaxation, GPa": 291, "supercell": "128 sites, about 13 Å or more from their images", "formation energy, eV per atom": {"r²SCAN": -1.92, "r²SCAN+rVV10": -2.01, "PBEsol": -1.9, "RPBE": -1.49}, "r²SCAN mean Bader charges, e": {"Hf": 1.97, "N": -1.97}}, "forms": {"as an interstitial": {"solution energy, eV": {"from Cl₂ gas": {"static": {"r²SCAN": 7.41, "r²SCAN+rVV10": 7.34, "PBEsol": 7.54, "RPBE": 7.48}, "with zero-point energies": {"r²SCAN": 7.46, "r²SCAN+rVV10": 7.39, "PBEsol": 7.59, "RPBE": 7.53}}, "from HCl, leaving H₂": {"static": {"r²SCAN": 8.38, "r²SCAN+rVV10": 8.31, "PBEsol": 8.47, "RPBE": 8.39}, "with zero-point energies": {"r²SCAN": 8.4, "r²SCAN+rVV10": 8.33, "PBEsol": 8.49, "RPBE": 8.41}}}, "agreement": "r²SCAN, r²SCAN+rVV10, PBEsol and RPBE put the static solution energy from Cl₂ gas from 7.34 to 7.54 eV, a spread of 3% of r²SCAN's value.", "log₁₀ of the solubility in this form": {"under Cl₂": {"100 °C": {"r²SCAN": -104.9, "r²SCAN+rVV10": -104.1, "PBEsol": -106.7, "RPBE": -106.0}, "400 °C": {"r²SCAN": -60.1, "r²SCAN+rVV10": -59.7, "PBEsol": -61.1, "RPBE": -60.7}, "800 °C": {"r²SCAN": -39.3, "r²SCAN+rVV10": -39.0, "PBEsol": -39.9, "RPBE": -39.7}}, "under HCl and H₂": {"100 °C": {"r²SCAN": -118.2, "r²SCAN+rVV10": -117.3, "PBEsol": -119.5, "RPBE": -118.4}, "400 °C": {"r²SCAN": -67.7, "r²SCAN+rVV10": -67.2, "PBEsol": -68.4, "RPBE": -67.8}, "800 °C": {"r²SCAN": -44.2, "r²SCAN+rVV10": -43.9, "PBEsol": -44.6, "RPBE": -44.2}}}, "r²SCAN's lowest form": {"form": "The guest is on a site of N, 0.4 Å from its centre. An atom of N (2.3 Å from the guest) lies off the sites, or shares one.", "guest's nearest atoms' distances, Å": {"N": [2.31, 2.89, 2.89, 2.89], "Hf": [2.36, 2.36, 2.36, 2.65, 2.65, 2.65]}, "guest's Bader charge, e": -0.91, "guest's Bader volume, Å³": 15.2, "quanta of the guest's vibrations, meV": [44, 44, 48], "relaxation volume, Å³": 23.5, "strain energy of the fixed cell, eV": 0.34, "atoms around the guest (x y z from it, Å)": "N 1.34 -1.34 -1.34; Hf -2.33 -0.27 -0.27; Hf 0.27 -0.27 2.33; Hf 0.27 2.33 -0.27; Hf 0.25 -2.63 -0.25; Hf 0.25 -0.25 -2.63; Hf 2.63 -0.25 -0.25; N 0.23 2.03 2.03; N -2.03 2.03 -0.23; N -2.03 -0.23 2.03; N 2.50 -0.23 1.99; N -1.99 -0.23 -2.50; N 2.50 1.99 -0.23; N 0.23 1.99 -2.50; N -1.99 -2.50 -0.23; N 0.23 -2.50 1.99; Hf -2.01 2.01 2.01"}}, "at the Hf vacancy": {"lone vacancy's formation energy, eV": {"r²SCAN": 1.42, "r²SCAN+rVV10": 1.7, "PBEsol": 2.29, "RPBE": 1.2}, "solution energy, with the making of the vacancy, eV": {"from Cl₂ gas": {"static": {"r²SCAN": 4.87, "r²SCAN+rVV10": 4.89, "PBEsol": 5.71, "RPBE": 5.05}, "with zero-point energies": {"r²SCAN": 4.9, "r²SCAN+rVV10": 4.93, "PBEsol": 5.74, "RPBE": 5.09}}, "from HCl, leaving H₂": {"static": {"r²SCAN": 5.84, "r²SCAN+rVV10": 5.86, "PBEsol": 6.64, "RPBE": 5.96}, "with zero-point energies": {"r²SCAN": 5.85, "r²SCAN+rVV10": 5.86, "PBEsol": 6.65, "RPBE": 5.97}}}, "binding energy, eV": {"static": {"r²SCAN": 3.95, "r²SCAN+rVV10": 4.15, "PBEsol": 4.12, "RPBE": 3.63}, "with zero-point energies": {"r²SCAN": 3.97, "r²SCAN+rVV10": 4.16, "PBEsol": 4.14, "RPBE": 3.64}}, "agreement": "r²SCAN, r²SCAN+rVV10, PBEsol and RPBE put the static binding energy from 3.63 to 4.15 eV, a spread of 13% of r²SCAN's value.", "log₁₀ of the vacancies per host atom that would trap half of the guests": {"100 °C": {"r²SCAN": -53.9, "r²SCAN+rVV10": -56.6, "PBEsol": -56.2, "RPBE": -49.5}, "400 °C": {"r²SCAN": -30.1, "r²SCAN+rVV10": -31.6, "PBEsol": -31.4, "RPBE": -27.7}, "800 °C": {"r²SCAN": -19.1, "r²SCAN+rVV10": -20.0, "PBEsol": -19.8, "RPBE": -17.5}}, "in r²SCAN": {"form": "The guest is on a site of Hf, 0.46 Å from its centre.", "guest's nearest atoms' distances, Å": {"N": [2.32, 2.57, 2.57, 2.57, 2.57, 2.84], "Hf": [2.72, 2.72, 2.72, 2.72]}, "guest's Bader charge, e": -0.71, "guest's Bader volume, Å³": 16.0, "quanta of the guest's vibrations, meV": [33, 33, 43], "relaxation volume, Å³": 8.5, "strain energy of the fixed cell, eV": 0.04, "atoms around the guest (x y z from it, Å)": "N -2.32 0.00 0.00; N 0.51 2.52 0.00; N 0.51 0.00 -2.52; N 0.51 0.00 2.52; N 0.51 -2.52 0.00; Hf -1.69 0.00 -2.13; Hf -1.69 2.13 0.00; Hf -1.69 -2.13 0.00; Hf -1.69 0.00 2.13; N 2.84 0.00 0.00; Hf 0.47 2.23 2.23; Hf 0.47 -2.23 -2.23; Hf 0.47 2.23 -2.23; Hf 0.47 -2.23 2.23; Hf 2.67 0.00 2.21; Hf 2.67 -2.21 0.00; Hf 2.67 2.21 0.00; Hf 2.67 0.00 -2.21"}}, "at the N vacancy": {"lone vacancy's formation energy, eV": {"r²SCAN": 3.41, "r²SCAN+rVV10": 3.6, "PBEsol": 3.45, "RPBE": 2.6}, "solution energy, with the making of the vacancy, eV": {"from Cl₂ gas": {"static": {"r²SCAN": 5.45, "r²SCAN+rVV10": 5.43, "PBEsol": 5.15, "RPBE": 5.11}, "with zero-point energies": {"r²SCAN": 5.5, "r²SCAN+rVV10": 5.48, "PBEsol": 5.2, "RPBE": 5.16}}, "from HCl, leaving H₂": {"static": {"r²SCAN": 6.42, "r²SCAN+rVV10": 6.4, "PBEsol": 6.09, "RPBE": 6.02}, "with zero-point energies": {"r²SCAN": 6.44, "r²SCAN+rVV10": 6.41, "PBEsol": 6.11, "RPBE": 6.04}}}, "binding energy, eV": {"static": {"r²SCAN": 5.37, "r²SCAN+rVV10": 5.52, "PBEsol": 5.84, "RPBE": 4.97}, "with zero-point energies": {"r²SCAN": 5.37, "r²SCAN+rVV10": 5.52, "PBEsol": 5.84, "RPBE": 4.97}}, "agreement": "r²SCAN, r²SCAN+rVV10, PBEsol and RPBE put the static binding energy from 4.97 to 5.84 eV, a spread of 16% of r²SCAN's value.", "log₁₀ of the vacancies per host atom that would trap half of the guests": {"100 °C": {"r²SCAN": -72.0, "r²SCAN+rVV10": -74.0, "PBEsol": -78.3, "RPBE": -66.6}, "400 °C": {"r²SCAN": -39.7, "r²SCAN+rVV10": -40.8, "PBEsol": -43.2, "RPBE": -36.7}, "800 °C": {"r²SCAN": -24.7, "r²SCAN+rVV10": -25.4, "PBEsol": -26.9, "RPBE": -22.8}}, "in r²SCAN": {"form": "The guest is on a site of N, 0.0 Å from its centre.", "guest's nearest atoms' distances, Å": {"Hf": [2.48, 2.48, 2.48, 2.48, 2.48, 2.48], "N": [3.19, 3.19, 3.19, 3.19, 3.19, 3.19, 3.19, 3.19, 3.19, 3.19, 3.19, 3.19]}, "guest's Bader charge, e": -1.05, "guest's Bader volume, Å³": 16.2, "quanta of the guest's vibrations, meV": [43, 43, 43], "relaxation volume, Å³": 11.1, "strain energy of the fixed cell, eV": 0.08, "atoms around the guest (x y z from it, Å)": "Hf -2.48 0.00 0.00; Hf 0.00 -2.48 0.00; Hf 0.00 0.00 2.48; Hf 0.00 0.00 -2.48; Hf 0.00 2.48 0.00; Hf 2.48 0.00 0.00; N 0.00 2.26 2.26; N 0.00 -2.26 -2.26; N 2.26 0.00 2.26; N 2.26 -2.26 0.00; N -2.26 0.00 -2.26; N -2.26 2.26 0.00; N 2.26 2.26 0.00; N 2.26 0.00 -2.26; N 0.00 2.26 -2.26; N -2.26 -2.26 0.00; N -2.26 0.00 2.26; N 0.00 -2.26 2.26"}}}, "notes_on_the_results": {"doubts": ["The fixed cell holds 0.34 eV of strain with the lowest interstitial, and in a larger one its energy would probably be lower by half of that or more."]}, "run_times": ["a perfect crystal, relaxed in r²SCAN in VASP, 3 runs (2 atoms): 105 to 262 s each on 32 vCPUs (AMD EPYC, Intel Xeon).", "a perfect crystal, relaxed in PBEsol in VASP, 2 runs (2 atoms): 87 to 167 s each on 32 vCPUs (AMD EPYC).", "a perfect crystal, relaxed in RPBE in VASP, 2 runs (2 atoms): 69 to 115 s each on 32 vCPUs (AMD EPYC).", "a perfect crystal, relaxed in r²SCAN+rVV10 in VASP, 2 runs (2 atoms): 176 to 200 s each on 32 vCPUs (AMD EPYC).", "a reference gas, relaxed in r²SCAN in VASP, with its vibrations, 4 runs (2 atoms): 197 to 351 s each on 16 vCPUs (AMD EPYC).", "a reference gas, relaxed in PBEsol in VASP, with its vibrations, 4 runs (2 atoms): 118 to 195 s each on 16 vCPUs (AMD EPYC).", "a reference gas, relaxed in RPBE in VASP, with its vibrations, 4 runs (2 atoms): 90 to 185 s each on 16 vCPUs (AMD EPYC).", "a reference gas, relaxed in r²SCAN+rVV10 in VASP, with its vibrations, 4 runs (2 atoms): 550 to 1,448 s each on 16 vCPUs (AMD EPYC).", "single points in r²SCAN and r²SCAN+rVV10 in VASP, with Bader charges by critic2, and r²SCAN's levels on the fine mesh, 7 runs (127 to 129 atoms): 3,170 to 7,712 s each on 32 vCPUs (AMD EPYC, Intel Xeon).", "a PBEsol single point in VASP, on the coarse mesh, 7 runs (127 to 129 atoms): 1,061 to 2,180 s each on 16 vCPUs (AMD EPYC, Intel Xeon).", "a RPBE single point in VASP, on the coarse mesh, 7 runs (127 to 129 atoms): 1,221 to 1,927 s each on 16 vCPUs (AMD EPYC).", "a search for forms and paths with the learned potential PET-OMat-S 1.0, which only proposes structures (129 atoms): 2,163 s on 8 vCPUs (AMD EPYC).", "a search for forms and paths with the learned potential PET-MAD-S 1.6, which only proposes structures (129 atoms): 2,011 s on 8 vCPUs (AMD EPYC).", "the choice of the next runs, with any further paths from the learned potential PET-OMat-S 1.0, 9 runs: 3 to 10 s each on 4 vCPUs (AMD EPYC, Intel Xeon).", "a r²SCAN single point in VASP, to screen a proposed structure, 29 runs (128 to 129 atoms): 799 to 2,512 s each on 16 vCPUs (AMD EPYC, Intel Xeon).", "a r²SCAN relaxation in VASP, with the guest's force constants, 5 runs (128 to 129 atoms): 2,125 to 3,558 s each on 32 vCPUs (AMD EPYC, Intel Xeon).", "a r²SCAN search for a saddle in VASP, with the guest's force constants and a descent to its ends, 3 runs (129 atoms): 2,781 to 8,550 s each on 32 vCPUs (AMD EPYC).", "a r²SCAN search for a saddle in VASP, from an elastic band, with the guest's force constants and a descent to its ends (129 atoms): 5,107 s on 32 vCPUs (AMD EPYC).", "PBEsol single points in VASP, with and without spin, 4 runs (128 to 129 atoms): 1,424 to 2,465 s each on 16 vCPUs (AMD EPYC, Intel Xeon).", "a search for single sites' forms with the learned potential PET-MAD-S 1.6, which only proposes structures, 2 runs (127 atoms): 495 to 572 s each on 4 vCPUs (AMD EPYC).", "a search for single sites' forms with the learned potential PET-OMat-S 1.0, which only proposes structures, 2 runs (127 atoms): 479 to 547 s each on 4 vCPUs (AMD EPYC).", "a r²SCAN relaxation in VASP, 2 runs (127 atoms): 927 to 1,387 s each on 32 vCPUs (AMD EPYC).", "a search for the guest's forms at a vacancy with the learned potential PET-OMat-S 1.0, which only proposes structures, 4 runs (128 atoms): 124 to 198 s each on 8 vCPUs (AMD EPYC).", "a search for the guest's forms at a vacancy with the learned potential PET-MAD-S 1.6, which only proposes structures, 2 runs (128 atoms): 176 to 180 s each on 8 vCPUs (AMD EPYC)."]}